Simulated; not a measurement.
{"series": "Pairs of C on a site of O with a defect on a site of Hf in polar Hf0.5Zr0.5O2 with its cations ordered, at the charge -3", "what_changes": "the partner", "about": "These values are gathered from the members' own records, and the series may have further members that aren't given here. A pair of members is compared in the methods that have both. The methods disagree on it if two put it in opposite orders, each by more than any stated margin, and it's otherwise too close to tell if one is within that margin. Signs are counted likewise. A percentage is null where the mean size is within the margin. Agreement between methods doesn't show that they're right.", "quantities": [{"quantity": "the relaxation volume with the Fermi level tied to the valence band's edge, in Å³", "methods_and_checks": ["Plane-wave PAW DFT, from supercells' stresses, with each method on its own lattice. Against measurements, and as a share of their mean size, HSE06 missed the volumes of 12 dopants in Si, Ge, GaAs and diamond by 20% on average, the pressure shifts of 16 levels in Si, Ge, GaAs and InP by 19%, and the traceless dipoles of 6 defects in Si and diamond by 26%, with every clear sign right. Most of those levels' shifts are largely the band's own. No other host was checked, and so no oxide or nitride."], "members": [{"member": "Al on a site of Hf", "note": "In the search this pair lay above its separated parts at every Fermi level, so it isn't bound, and would last only while they can't move.", "HSE06": 7.5, "DD-r²SCAN": 7.8, "r²SCAN": 7.7}, {"member": "Ga on a site of Hf", "HSE06": 9.8, "DD-r²SCAN": 10.1, "r²SCAN": 10.1}, {"member": "La on a site of Hf", "note": "In the search this pair lay above its separated parts at every Fermi level, so it isn't bound, and would last only while they can't move.", "HSE06": 24.6, "DD-r²SCAN": 25.1, "r²SCAN": 25.2}, {"member": "Sc on a site of Hf", "note": "In the search this pair lay above its separated parts at every Fermi level, so it isn't bound, and would last only while they can't move.", "HSE06": 10.7, "DD-r²SCAN": 11.2, "r²SCAN": 11.1}, {"member": "Ta on a site of Hf", "HSE06": 10.0, "DD-r²SCAN": 10.4, "r²SCAN": 10.5}], "agreement": {"margin": 0.7, "all methods": {"on_each_member's_sign": {"agree": 5, "disagree": 0}, "on_each_pair's_order": {"agree": 8, "disagree": 0, "too_close_to_tell": 2}}, "DD-r²SCAN against HSE06": {"on_each_member's_sign": {"agree": 5, "disagree": 0}, "on_each_pair's_order": {"agree": 8, "disagree": 0, "too_close_to_tell": 2}, "mean_difference": 0.4, "mean_absolute_difference_as_percent_of_the_mean_size": 3.2, "mean_absolute_difference_in_changes_between_members_as_percent_of_their_mean_size": 1.7}, "r²SCAN against HSE06": {"on_each_member's_sign": {"agree": 5, "disagree": 0}, "on_each_pair's_order": {"agree": 8, "disagree": 0, "too_close_to_tell": 2}, "mean_difference": 0.4, "mean_absolute_difference_as_percent_of_the_mean_size": 3.2, "mean_absolute_difference_in_changes_between_members_as_percent_of_their_mean_size": 2.8}}}]}